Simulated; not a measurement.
{"series": "Selective deposition: Mo(PhEt)₂ [bis(ethylbenzene)molybdenum] on a layer of Si(nPr)(OMe)₃ [trimethoxy(propyl)silane] on each surface", "what_changes": "the surface", "about": "These values are gathered from the members' own records, and the series may have further members that aren't given here. A pair of members is compared in the methods that have both. The methods disagree on it if two put it in opposite orders, each by more than any stated margin, and it's otherwise too close to tell if one is within that margin. Signs are counted likewise. A percentage is null where the mean size is within the margin. Agreement between methods doesn't show that they're right.", "quantities": [{"quantity": "the whole precursor's adsorption energy on the full layer, in eV", "methods_and_checks": ["Plane-wave PAW DFT on slabs in the DFT code. Learned potentials proposed the structures, r²SCAN+rVV10 converged them, and any other method is a single point on those. Energies have no zero-point terms. Each member has the fastest of its searched reactions, by transition-state theory at 250 °C and 10 Pa, so the sort can change along the series. A product can fall back until its by-product leaves, or until a further step uses it up, which is assumed to take a second. An H atom that splits off an arriving molecule on a metal is assumed not to return. The layer is one packing in a small periodic cell, on an ideal slab, and a missing molecule repeats in every cell. A real layer has a range of gaps, and boundaries and dirt, and can spread aside to make room. A co-reactant can also change it, as by hydrolysing a silane's remaining ligands. So these numbers don't say whether a real film grows. No barrier in a layer has been checked against a measurement. Forty cases on layers were searched again, from another seed and with twice the effort. In r²SCAN+rVV10, 76 bound states moved by 0.06 eV on average (5% of the binding), and three were lower by 0.2 to 0.9 eV. 126 reactions' tops moved by 0.15 eV (13% of their mean distance from the gas's level): 12 were lower by 0.2 to 1.3 eV, and 14 higher by 0.2 to 1.0. So the fastest rate at 250 °C moved over a hundredfold on 17 of 75 faces. Both searches share their potentials and their rules for sites, and can miss the same path. These are calculated steps on ideal slabs, and no forecast of whether or where a film grows, even where the methods agree. A rule that we built on such steps called 22 of 50 published cases of selective deposition rightly (44%), where always saying “no selectivity” gets 25."], "members": [{"member": "bare Mo(110)", "r²SCAN+rVV10": -0.85, "rev-vdW-DF2": -0.74, "optB88-vdW": -1.1}, {"member": "bare TiN(100)", "r²SCAN+rVV10": -0.63, "rev-vdW-DF2": -0.48, "optB88-vdW": -0.85}]}, {"quantity": "the energy of the fastest reaction's top on the full layer, from the reactants, in eV", "methods_and_checks": ["Plane-wave PAW DFT on slabs in the DFT code. Learned potentials proposed the structures, r²SCAN+rVV10 converged them, and any other method is a single point on those. Energies have no zero-point terms. Each member has the fastest of its searched reactions, by transition-state theory at 250 °C and 10 Pa, so the sort can change along the series. A product can fall back until its by-product leaves, or until a further step uses it up, which is assumed to take a second. An H atom that splits off an arriving molecule on a metal is assumed not to return. The layer is one packing in a small periodic cell, on an ideal slab, and a missing molecule repeats in every cell. A real layer has a range of gaps, and boundaries and dirt, and can spread aside to make room. A co-reactant can also change it, as by hydrolysing a silane's remaining ligands. So these numbers don't say whether a real film grows. No barrier in a layer has been checked against a measurement. Forty cases on layers were searched again, from another seed and with twice the effort. In r²SCAN+rVV10, 76 bound states moved by 0.06 eV on average (5% of the binding), and three were lower by 0.2 to 0.9 eV. 126 reactions' tops moved by 0.15 eV (13% of their mean distance from the gas's level): 12 were lower by 0.2 to 1.3 eV, and 14 higher by 0.2 to 1.0. So the fastest rate at 250 °C moved over a hundredfold on 17 of 75 faces. Both searches share their potentials and their rules for sites, and can miss the same path. These are calculated steps on ideal slabs, and no forecast of whether or where a film grows, even where the methods agree. A rule that we built on such steps called 22 of 50 published cases of selective deposition rightly (44%), where always saying “no selectivity” gets 25."], "members": [{"member": "bare Mo(110)", "note": "Mo(PhEt)₂ → C₁₆H₁₉Mo* + H*, by C–H scission.", "r²SCAN+rVV10": 0.42, "rev-vdW-DF2": 0.7, "optB88-vdW": 0.45}, {"member": "bare TiN(100)", "note": "[CH₃O]* + Mo(PhEt)₂ → [CH₃O]Mo(PhEt)* + PhEt, where the inhibitor's group is in square brackets. It rises to its products."}]}, {"quantity": "the whole precursor's adsorption energy on the layer with one molecule missing, in eV", "methods_and_checks": ["Plane-wave PAW DFT on slabs in the DFT code. Learned potentials proposed the structures, r²SCAN+rVV10 converged them, and any other method is a single point on those. Energies have no zero-point terms. Each member has the fastest of its searched reactions, by transition-state theory at 250 °C and 10 Pa, so the sort can change along the series. A product can fall back until its by-product leaves, or until a further step uses it up, which is assumed to take a second. An H atom that splits off an arriving molecule on a metal is assumed not to return. The layer is one packing in a small periodic cell, on an ideal slab, and a missing molecule repeats in every cell. A real layer has a range of gaps, and boundaries and dirt, and can spread aside to make room. A co-reactant can also change it, as by hydrolysing a silane's remaining ligands. So these numbers don't say whether a real film grows. No barrier in a layer has been checked against a measurement. Forty cases on layers were searched again, from another seed and with twice the effort. In r²SCAN+rVV10, 76 bound states moved by 0.06 eV on average (5% of the binding), and three were lower by 0.2 to 0.9 eV. 126 reactions' tops moved by 0.15 eV (13% of their mean distance from the gas's level): 12 were lower by 0.2 to 1.3 eV, and 14 higher by 0.2 to 1.0. So the fastest rate at 250 °C moved over a hundredfold on 17 of 75 faces. Both searches share their potentials and their rules for sites, and can miss the same path. These are calculated steps on ideal slabs, and no forecast of whether or where a film grows, even where the methods agree. A rule that we built on such steps called 22 of 50 published cases of selective deposition rightly (44%), where always saying “no selectivity” gets 25."], "members": [{"member": "bare Mo(110)", "r²SCAN+rVV10": -1.32, "rev-vdW-DF2": -1.08, "optB88-vdW": -1.24}, {"member": "bare TiN(100)", "r²SCAN+rVV10": -0.99, "rev-vdW-DF2": -0.81, "optB88-vdW": -1.17}]}, {"quantity": "the energy of the fastest reaction's top on the layer with one molecule missing, from the reactants, in eV", "methods_and_checks": ["Plane-wave PAW DFT on slabs in the DFT code. Learned potentials proposed the structures, r²SCAN+rVV10 converged them, and any other method is a single point on those. Energies have no zero-point terms. Each member has the fastest of its searched reactions, by transition-state theory at 250 °C and 10 Pa, so the sort can change along the series. A product can fall back until its by-product leaves, or until a further step uses it up, which is assumed to take a second. An H atom that splits off an arriving molecule on a metal is assumed not to return. The layer is one packing in a small periodic cell, on an ideal slab, and a missing molecule repeats in every cell. A real layer has a range of gaps, and boundaries and dirt, and can spread aside to make room. A co-reactant can also change it, as by hydrolysing a silane's remaining ligands. So these numbers don't say whether a real film grows. No barrier in a layer has been checked against a measurement. Forty cases on layers were searched again, from another seed and with twice the effort. In r²SCAN+rVV10, 76 bound states moved by 0.06 eV on average (5% of the binding), and three were lower by 0.2 to 0.9 eV. 126 reactions' tops moved by 0.15 eV (13% of their mean distance from the gas's level): 12 were lower by 0.2 to 1.3 eV, and 14 higher by 0.2 to 1.0. So the fastest rate at 250 °C moved over a hundredfold on 17 of 75 faces. Both searches share their potentials and their rules for sites, and can miss the same path. These are calculated steps on ideal slabs, and no forecast of whether or where a film grows, even where the methods agree. A rule that we built on such steps called 22 of 50 published cases of selective deposition rightly (44%), where always saying “no selectivity” gets 25."], "members": [{"member": "bare Mo(110)", "note": "Mo(PhEt)₂ → C₁₆H₁₉Mo* + H*, by C–H scission. Its top is a constrained structure, and no saddle.", "r²SCAN+rVV10": -1.41, "rev-vdW-DF2": -1.09, "optB88-vdW": -1.2}, {"member": "bare TiN(100)", "note": "Mo(PhEt)₂ → C₁₆H₁₉Mo* + H*, by C–H scission, on the face's metal atoms.", "r²SCAN+rVV10": 0.25, "rev-vdW-DF2": 0.49, "optB88-vdW": 0.14}]}]}